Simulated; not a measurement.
{"series": "Paramagnetic pairs with B on a site of Ga in zinc-blende GaAs, at the charge 0", "what_changes": "its partner (a small v is a vacancy)", "about": "These values are gathered from the members' own records, and the series may have further members that aren't given here. A pair of members is compared in the methods that have both. The methods disagree on it if two put it in opposite orders, each by more than any stated margin, and it's otherwise too close to tell if one is within that margin. Signs are counted likewise. A percentage is null where the mean size is within the margin. Agreement between methods doesn't show that they're right.", "quantities": [{"quantity": "the principal hyperfine coupling of ⁷⁵As, for the shell and along the axis where it's largest in HSE06, in MHz", "methods_and_checks": ["These are calculated by DFT in VASP, in HSE06, a dielectric-dependent PBE0, r²SCAN and PBEsol, all at HSE06's static structure, with no spin–orbit coupling. Even in the hybrids, a small isotropic part can be off by tens of per cent or more for that reason, as each record's tests on radicals show. Each cell has one k-point. For the same spin density a coupling goes as 1/S. Against measured couplings, HSE06's median error in size was 7% for nuclei other than transition-metal guests' own, which passed our check, and 39% for those, which missed it: d³ and d⁵ ions were too small, and the d⁷ and d⁸ ions of Co, Ni and Cu too large."], "members": [{"member": "H_i, S = 1/2", "HSE06": 660.0, "DD-PBE0": 571.0, "r²SCAN": 642.0, "PBEsol": 534.0}, {"member": "O_As, S = 1/2", "note": "never the lowest charge", "HSE06": 84.7, "DD-PBE0": 89.5, "r²SCAN": 87.9, "PBEsol": 93.6}, {"member": "v_As, S = 1/2", "note": "never the lowest charge. In PBEsol this coupling differs between the one k-point and a mesh by 11% of the larger.", "HSE06": 92.8, "DD-PBE0": 100.0, "r²SCAN": 96.5, "PBEsol": 110.0}, {"member": "v_Ga, S = 3/2", "note": "another state is close", "HSE06": 234.0, "DD-PBE0": 190.0, "r²SCAN": 211.0, "PBEsol": 164.0}], "agreement": {"margin": 1.0, "all methods": {"on_each_member's_sign": {"agree": 4, "disagree": 0}, "on_each_pair's_order": {"agree": 6, "disagree": 0}}, "DD-PBE0 against HSE06": {"on_each_member's_sign": {"agree": 4, "disagree": 0}, "on_each_pair's_order": {"agree": 6, "disagree": 0}, "mean_difference": -30.2, "mean_absolute_difference_as_percent_of_the_mean_size": 13.5, "mean_absolute_difference_in_changes_between_members_as_percent_of_their_mean_size": 18.1}, "r²SCAN against HSE06": {"on_each_member's_sign": {"agree": 4, "disagree": 0}, "on_each_pair's_order": {"agree": 6, "disagree": 0}, "mean_difference": -8.52, "mean_absolute_difference_as_percent_of_the_mean_size": 4.5, "mean_absolute_difference_in_changes_between_members_as_percent_of_their_mean_size": 5.4}, "PBEsol against HSE06": {"on_each_member's_sign": {"agree": 4, "disagree": 0}, "on_each_pair's_order": {"agree": 6, "disagree": 0}, "mean_difference": -42.5, "mean_absolute_difference_as_percent_of_the_mean_size": 20.7, "mean_absolute_difference_in_changes_between_members_as_percent_of_their_mean_size": 27.2}}}, {"quantity": "the principal hyperfine coupling of ⁶⁹Ga, for the shell and along the axis where it's largest in HSE06, in MHz", "methods_and_checks": ["These are calculated by DFT in VASP, in HSE06, a dielectric-dependent PBE0, r²SCAN and PBEsol, all at HSE06's static structure, with no spin–orbit coupling. Even in the hybrids, a small isotropic part can be off by tens of per cent or more for that reason, as each record's tests on radicals show. Each cell has one k-point. For the same spin density a coupling goes as 1/S. Against measured couplings, HSE06's median error in size was 7% for nuclei other than transition-metal guests' own, which passed our check, and 39% for those, which missed it: d³ and d⁵ ions were too small, and the d⁷ and d⁸ ions of Co, Ni and Cu too large."], "members": [{"member": "H_i, S = 1/2", "HSE06": -55.4, "DD-PBE0": -45.5, "r²SCAN": -44.7, "PBEsol": -36.0}, {"member": "O_As, S = 1/2", "note": "never the lowest charge", "HSE06": 317.0, "DD-PBE0": 309.0, "r²SCAN": 317.0, "PBEsol": 283.0}, {"member": "v_As, S = 1/2", "note": "never the lowest charge. In PBEsol this coupling differs between the one k-point and a mesh by 15% of the larger.", "HSE06": 341.0, "DD-PBE0": 344.0, "r²SCAN": 345.0, "PBEsol": 340.0}, {"member": "v_Ga, S = 3/2", "note": "another state is close. In PBEsol this coupling differs between the one k-point and a mesh by 17% of the larger.", "HSE06": -20.0, "DD-PBE0": -15.7, "r²SCAN": -16.3, "PBEsol": -10.0}], "agreement": {"margin": 1.0, "all methods": {"on_each_member's_sign": {"agree": 4, "disagree": 0}, "on_each_pair's_order": {"agree": 6, "disagree": 0}}, "DD-PBE0 against HSE06": {"on_each_member's_sign": {"agree": 4, "disagree": 0}, "on_each_pair's_order": {"agree": 6, "disagree": 0}, "mean_difference": 2.3, "mean_absolute_difference_as_percent_of_the_mean_size": 3.4, "mean_absolute_difference_in_changes_between_members_as_percent_of_their_mean_size": 3.6}, "r²SCAN against HSE06": {"on_each_member's_sign": {"agree": 4, "disagree": 0}, "on_each_pair's_order": {"agree": 6, "disagree": 0}, "mean_difference": 4.6, "mean_absolute_difference_as_percent_of_the_mean_size": 2.5, "mean_absolute_difference_in_changes_between_members_as_percent_of_their_mean_size": 2.1}, "PBEsol against HSE06": {"on_each_member's_sign": {"agree": 4, "disagree": 0}, "on_each_pair's_order": {"agree": 6, "disagree": 0}, "mean_difference": -1.4, "mean_absolute_difference_as_percent_of_the_mean_size": 8.8, "mean_absolute_difference_in_changes_between_members_as_percent_of_their_mean_size": 11.2}}}]}